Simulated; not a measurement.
{"material": "Fm-3m ZrO₂(111) on 4H SiC(0001)A", "family": "junctions of semiconductors and insulators", "design": {"substrate": "SiC 4H", "film": "ZrO2 Fm-3m", "fit": 1}, "method": "One abrupt interface between two stoichiometric slabs in vacuum, at 0 K, with the film strained to the substrate. Indices are on the axes of each space group's standard setting. Each crystal was relaxed beforehand in r²SCAN+rVV10 in VASP. The learned potential PET-MAD ranked its faces and endings, and with D3 chose the arrangement, and but for magnetic metals and some other magnets set the film's thinning and inner displacements and each slab's far face, which DFT holds as they are. r²SCAN+rVV10 in our DFT code (PAW, 480 eV, dipole correction) relaxed up to 6 Å on each side of the interface, and the same atoms of each slab alone, for up to three pairs of endings. The values are those of the pair with the highest work of separation less the cost of its two cuts, which is the potential's less what the bare slabs gain in DFT. Band edges are those of the unstrained bulk crystals in HSE06, plus any spin–orbit shift from r²SCAN in VASP, lined up by the atoms' potentials in each slab's middle, and followed to the interface along any field there.", "check_against_measurements": {"summary": "The valence offsets were compared with published measurements on 103 pairs, whatever face was measured, and the conduction offsets on 40, many of them derived from measured gaps. They were 0.91 and 0.93 eV off (root mean square). Half of the valence offsets were within 0.38 eV, but 19 missed by over 1 eV, and the worst by 3.9 eV. Sorted afterwards, those with a face that is said to be made neutral by a partly filled plane, or with a warning of a field, did no better than predicting no change, and those with a gap of over 6 eV were about 1.2 eV off. The work and the dipole are unchecked. About a fifth of the library was added after this comparison: most of its magnets, ordered alloys and semimetals, every crystal of over 24 atoms, and those with Pr, Nd or a noble gas.", "properties": {"valence offset": {"bar": "missed, with a mean error in a change of 0.92 eV, against a bar of 0.35 and 1.76 for predicting no change", "least_change_taken_as_resolved": "0.95 eV"}, "conduction offset": {"bar": "missed, with a mean error in a change of 0.70 eV, against a bar of 0.35 and 1.42 for predicting no change", "least_change_taken_as_resolved": "0.95 eV"}}}, "known_limit": "Our DFT code often warns that a k-mesh, which is shifted off Γ, lacks the crystal's symmetry. For 107 bulk crystals with that warning, the HSE06 gaps were within 0.1 eV of VASP's. Its effect on the slabs is untested.", "warnings": ["Nothing tests how far the two crystals would react in time, or whether this interface could be grown. Other faces, endings or oxygen contents can give very different values."], "caution": "Some of these results are doubtful; see the notes after them.", "substrate": {"formula": "SiC", "space_group": "P6_3mc (4H)", "lattice_lengths_A": [3.074, 3.074, 10.063], "face": "(0001)A", "cells_in_the_ending": 4, "outer_planes_before_relaxing": "Si₃, C₄ at 0.6 Å, Si₄ at 2.5 Å", "on_the_relaxed_bare_face": "each element's outermost atom lies at a depth of 0.0 Å for Si and 0.2 Å for C", "hse06_gap_eV": 3.14, "r2scan_rvv10_gap_without_spin_orbit_coupling_eV": 2.57, "spin_orbit_coupling_included": false, "bare_ionisation_energy_eV": 5.19, "bare_electron_affinity_eV": 2.05}, "film": {"formula": "ZrO2", "space_group": "Fm-3m", "lattice_lengths_A": [5.081, 5.081, 5.081], "face": "(111)", "cells_in_the_ending": 1, "outer_planes_before_relaxing": "O, Zr at 0.7 Å, O at 1.5 Å, O at 2.9 Å", "on_the_relaxed_bare_face": "each element's outermost atom lies at a depth of 0.0 Å for O and 0.8 Å for Zr", "note": "The lattice lengths are the unstrained crystal's, and the bare levels the strained film's.", "hse06_gap_eV": 5.0, "r2scan_rvv10_gap_without_spin_orbit_coupling_eV": 3.89, "spin_orbit_coupling_included": true, "bare_ionisation_energy_eV": 7.95, "bare_electron_affinity_eV": 2.95}, "fit": "3 cells of ZrO₂(111) on 4 of SiC(0001)A, with [11-2] along [11-20], in 32.7 Å² and 143 atoms; the film is strained by −1.2% and −1.2% in the plane and +1.5% along its normal", "values": {"valence_offset_eV": -1.13, "conduction_offset_eV": 0.72, "work_of_separation_J_per_m2": 3.39, "shortest_distance_across_A": 1.69, "interface_dipole_eV": 1.63, "alignment": "straddling (type I), with the lower conduction edge in SiC and the higher valence edge in SiC"}, "standard_errors": {"valence_offset_eV": 0.06, "conduction_offset_eV": 0.06, "interface_dipole_eV": 0.06}, "definitions": {"valence_offset_eV": "The film's valence edge less the substrate's.", "conduction_offset_eV": "The film's conduction edge less the substrate's.", "work_of_separation_J_per_m2": "The energy to part the interface into two relaxed slabs, with the film still strained.", "shortest_distance_across_A": "The shortest distance between an atom of the substrate and one of the film.", "interface_dipole_eV": "How far joining raises the film's levels against the substrate's, from where a common vacuum level puts them.", "standard_errors": "Rough allowances for tied endings, a field in a slab, charge in r²SCAN's bands or a semimetal's gap on the k-mesh. They aren't statistical, and leave out the method's own error."}, "search": ["the learned potential PET-MAD, with D3's dispersion, relaxed 30 placings of 3 pairs of endings, and has a work of separation of 3.06 J/m² for this one", "SiC(0001)A is made neutral by a partly filled outer plane, and ends, before relaxing and in 4 cells of its face, in Si₃, C₄ at 0.6 Å, Si₄ at 2.5 Å", "ZrO₂ ends, before relaxing and in one cell of its face, in O, Zr at 0.7 Å, O at 1.5 Å, O at 2.9 Å"], "other_endings": ["in the same DFT with SiC ending in C, Si₄ at 1.9 Å, C₄ at 2.5 Å, which ranks 1.54 J/m² behind: valence offset −1.81 eV, conduction offset +0.05 eV, dipole −1.31 eV and work of separation 2.08 J/m², with a bare ionisation energy of 7.45 eV for SiC and O–C nearest across (its joined cell's furthest atom, of O, moved 0.99 Å; less sure, for a field in a slab, next to no gap in the joined cell, states deep in a bare slab's gap and a rearranged bare slab)", "in the same DFT with SiC ending in C, Si₄ at 1.9 Å, C₄ at 2.5 Å, which ranks 1.57 J/m² behind: valence offset −2.22 eV, conduction offset −0.36 eV, dipole −1.90 eV and work of separation 2.06 J/m², with a bare ionisation energy of 7.63 eV for SiC and O–C nearest across (its joined cell's furthest atom, of C, moved 2.46 Å; less sure, for a field in a slab, next to no gap in the joined cell, states deep in a bare slab's gap, a rearranged joined cell, a rearranged bare slab and the start of a reaction or of mixing)"], "bonding": "shortest distance across 1.69 Å (O–Si, the film's atom first); contacts within 1.17 times their covalent radii and 0.7 Å of both atoms' shortest: O–Si 9.2 per nm² at 1.69 Å, Zr–C 9.2 per nm² at 2.23 Å", "structure": {"cell_A": [[6.148, 0.0, 0.0], [-3.074, 5.324, 0.0], [0.0, 0.0, 60.48]], "symbols": "Si C C C C Si Si Si Si C C C C Si Si Si Si C C C C Si Si Si Si C C C C Si Si Si Si C C C C Si Si Si Si C C C C Si Si Si Si C C C C Si Si Si Si C C C C Si Si Si Si C C C C Si Si Si Si C C C C Si Si Si O Zr O O Zr O O Zr O O Zr O O Zr O O Zr O O Zr O O Zr O O Zr O O Zr O O Zr O O Zr O O Zr O O Zr O O Zr O O Zr O O Zr O O Zr O O Zr O O Zr O O Zr O", "substrate_atoms": 80, "positions_from_the_learned_potential_A": [[3.07, 1.77, 7.44], [4.51, 0.94, 8.36], [3.07, 3.44, 8.36], [1.63, 0.94, 8.37], [-0.0, 3.55, 8.5], [3.07, 5.32, 8.71], [-1.46, 2.71, 9.06], [-0.0, 5.22, 9.06], [1.45, 2.71, 9.06], [3.07, 5.32, 10.77], [4.6, 2.66, 10.94], [3.07, 0.01, 10.94], [1.54, 2.66, 10.94], [1.55, 4.44, 11.5], [3.07, 1.77, 11.54], [-1.55, 4.44, 11.5], [-0.0, 1.76, 11.5], [1.54, 4.44, 13.41], [3.07, 1.77, 13.41], [-1.54, 4.44, 13.41], [-0.0, 1.77, 13.41], [0.0, 0.0, 14.03], [-1.54, 2.66, 14.03], [3.07, -0.0, 14.03], [1.54, 2.66, 14.03], [0.0, 0.0, 15.91], [-1.54, 2.66, 15.91], [3.07, -0.0, 15.91], [1.54, 2.66, 15.91], [4.61, 0.89, 16.55], [3.07, 3.55, 16.55], [1.54, 0.89, 16.55], [-0.0, 3.55, 16.55], [4.61, 0.89, 18.44], [3.07, 3.55, 18.44], [1.54, 0.89, 18.44], [-0.0, 3.55, 18.44], [0.0, 0.0, 19.06], [-1.54, 2.66, 19.06], [3.07, -0.0, 19.06], [1.54, 2.66, 19.06], [0.0, 0.0, 20.95], [-1.54, 2.66, 20.95], [3.07, -0.0, 20.95], [1.54, 2.66, 20.95], [1.54, 4.44, 21.58], [3.07, 1.77, 21.58], [-1.54, 4.44, 21.58], [-0.0, 1.77, 21.58], [1.54, 4.44, 23.47], [3.07, 1.77, 23.47], [-1.54, 4.44, 23.47], [-0.0, 1.77, 23.47], [0.0, 0.0, 24.09], [-1.54, 2.66, 24.09], [3.07, -0.0, 24.09], [1.54, 2.66, 24.09], [0.0, 0.0, 25.98], [-1.54, 2.66, 25.98], [3.07, -0.0, 25.98], [1.54, 2.66, 25.98], [4.62, 0.88, 26.6], [3.07, 3.55, 26.6], [1.54, 0.89, 26.62], [-0.0, 3.56, 26.6], [4.65, 0.88, 28.49], [3.05, 3.52, 28.49], [1.54, 0.89, 28.51], [-0.01, 3.58, 28.49], [3.09, 5.27, 29.14], [-1.54, 2.66, 29.08], [3.11, 0.04, 29.14], [1.49, 2.68, 29.14], [3.14, 5.21, 31.01], [4.61, 2.66, 30.94], [3.14, 0.11, 31.01], [1.4, 2.67, 31.01], [3.0, 1.91, 31.53], [-1.38, 4.43, 31.54], [-0.08, 1.64, 31.53], [3.57, 4.42, 53.04], [1.52, 0.87, 52.22], [5.62, 0.87, 51.46], [1.52, 0.87, 50.05], [5.61, 0.87, 49.29], [3.57, 4.42, 48.54], [5.61, 0.87, 47.07], [3.56, 4.42, 46.32], [1.51, 0.87, 45.57], [3.56, 4.42, 44.1], [1.52, 0.87, 43.34], [5.61, 0.87, 42.59], [1.51, 0.87, 41.12], [5.61, 0.87, 40.37], [3.56, 4.42, 39.61], [-0.52, 0.9, 38.15], [3.48, 4.42, 37.42], [1.52, 0.87, 36.67], [-2.5, 4.44, 35.08], [1.52, 0.87, 34.63], [-0.45, 1.22, 33.13], [3.57, 0.87, 53.04], [4.59, 2.64, 52.22], [2.54, 2.65, 51.46], [4.59, 2.65, 50.05], [2.54, 2.65, 49.29], [3.57, 0.87, 48.54], [2.54, 2.65, 47.07], [3.56, 0.87, 46.32], [4.59, 2.65, 45.57], [3.56, 0.87, 44.1], [4.59, 2.65, 43.34], [2.54, 2.65, 42.59], [4.59, 2.65, 41.12], [2.54, 2.65, 40.37], [3.56, 0.87, 39.61], [2.55, 2.62, 38.15], [3.61, 0.81, 37.42], [4.58, 2.66, 36.65], [3.5, 0.95, 35.09], [4.59, 2.65, 34.6], [2.82, 2.42, 33.14], [0.49, 2.65, 53.04], [1.52, 4.42, 52.22], [-0.53, 4.42, 51.46], [1.52, 4.42, 50.05], [-0.54, 4.42, 49.29], [0.49, 2.65, 48.54], [-0.53, 4.42, 47.07], [0.49, 2.65, 46.32], [1.51, 4.42, 45.57], [0.49, 2.65, 44.1], [1.52, 4.42, 43.34], [-0.53, 4.42, 42.59], [1.51, 4.42, 41.12], [-0.53, 4.42, 40.37], [0.49, 2.65, 39.61], [-0.56, 4.42, 38.16], [0.52, 2.72, 37.42], [1.52, 4.42, 36.77], [0.46, 2.55, 35.1], [1.55, 4.44, 32.38], [-0.86, 4.33, 33.14]], "relaxed_positions_A": [[3.07, 1.77, 7.44], [4.51, 0.94, 8.36], [3.07, 3.44, 8.36], [1.63, 0.94, 8.37], [-0.0, 3.55, 8.5], [3.07, 5.32, 8.71], [-1.46, 2.71, 9.06], [-0.0, 5.22, 9.06], [1.45, 2.71, 9.06], [3.07, 5.32, 10.77], [4.6, 2.66, 10.94], [3.07, 0.01, 10.94], [1.54, 2.66, 10.94], [1.55, 4.44, 11.5], [3.07, 1.77, 11.54], [-1.55, 4.44, 11.5], [-0.0, 1.76, 11.5], [1.54, 4.44, 13.41], [3.07, 1.77, 13.41], [-1.54, 4.44, 13.41], [0.0, 1.77, 13.41], [0.0, 0.0, 14.03], [-1.54, 2.66, 14.03], [3.07, 0.0, 14.03], [1.54, 2.66, 14.03], [0.0, 0.0, 15.91], [-1.54, 2.66, 15.91], [3.07, 0.0, 15.91], [1.54, 2.66, 15.91], [4.61, 0.89, 16.55], [3.07, 3.55, 16.55], [1.54, 0.89, 16.55], [0.0, 3.55, 16.55], [4.61, 0.89, 18.44], [3.07, 3.55, 18.44], [1.54, 0.89, 18.44], [0.0, 3.55, 18.44], [0.0, 0.0, 19.06], [-1.54, 2.66, 19.06], [3.07, 0.0, 19.06], [1.54, 2.66, 19.06], [0.0, 0.0, 20.95], [-1.54, 2.66, 20.95], [3.07, 0.0, 20.95], [1.54, 2.66, 20.95], [1.54, 4.44, 21.58], [3.07, 1.77, 21.58], [-1.54, 4.44, 21.58], [0.0, 1.77, 21.58], [1.54, 4.44, 23.47], [3.07, 1.77, 23.47], [-1.54, 4.44, 23.47], [0.0, 1.77, 23.47], [0.0, 0.0, 24.09], [-1.54, 2.66, 24.09], [3.07, 0.0, 24.09], [1.54, 2.66, 24.09], [0.0, 0.0, 25.98], [-1.54, 2.66, 25.98], [3.07, 0.0, 25.98], [1.54, 2.66, 25.98], [4.62, 0.88, 26.61], [3.07, 3.55, 26.61], [1.54, 0.89, 26.62], [-0.0, 3.56, 26.61], [4.64, 0.88, 28.5], [3.05, 3.52, 28.5], [1.54, 0.89, 28.51], [-0.02, 3.58, 28.5], [3.09, 5.28, 29.14], [-1.54, 2.66, 29.1], [3.11, 0.04, 29.14], [1.49, 2.67, 29.14], [3.13, 5.22, 31.02], [4.61, 2.66, 30.97], [3.13, 0.1, 31.03], [1.42, 2.66, 31.02], [3.01, 1.9, 31.56], [-1.4, 4.43, 31.56], [-0.08, 1.66, 31.56], [3.58, 4.43, 53.08], [1.52, 0.87, 52.26], [5.62, 0.88, 51.51], [1.52, 0.88, 50.09], [5.62, 0.88, 49.33], [3.57, 4.43, 48.58], [5.62, 0.88, 47.11], [3.57, 4.43, 46.36], [1.52, 0.88, 45.61], [3.57, 4.43, 44.14], [1.52, 0.88, 43.39], [5.62, 0.88, 42.63], [1.52, 0.88, 41.16], [5.62, 0.88, 40.41], [3.57, 4.43, 39.66], [-0.51, 0.91, 38.2], [3.5, 4.43, 37.45], [1.53, 0.88, 36.71], [-2.48, 4.45, 35.14], [1.52, 0.88, 34.65], [-0.41, 1.26, 33.17], [3.58, 0.88, 53.08], [4.6, 2.65, 52.26], [2.55, 2.65, 51.51], [4.6, 2.65, 50.09], [2.55, 2.65, 49.33], [3.57, 0.88, 48.58], [2.55, 2.65, 47.11], [3.57, 0.88, 46.36], [4.6, 2.65, 45.61], [3.57, 0.88, 44.14], [4.6, 2.65, 43.39], [2.55, 2.65, 42.63], [4.6, 2.65, 41.16], [2.55, 2.65, 40.41], [3.57, 0.88, 39.66], [2.56, 2.63, 38.2], [3.61, 0.82, 37.45], [4.6, 2.66, 36.69], [3.51, 0.96, 35.14], [4.6, 2.66, 34.62], [2.83, 2.38, 33.17], [0.5, 2.65, 53.08], [1.52, 4.42, 52.26], [-0.52, 4.43, 51.51], [1.52, 4.43, 50.09], [-0.53, 4.43, 49.33], [0.5, 2.65, 48.58], [-0.53, 4.43, 47.11], [0.5, 2.65, 46.36], [1.52, 4.43, 45.61], [0.5, 2.65, 44.14], [1.52, 4.43, 43.39], [-0.53, 4.43, 42.63], [1.52, 4.43, 41.16], [-0.53, 4.43, 40.41], [0.5, 2.65, 39.66], [-0.55, 4.43, 38.2], [0.53, 2.72, 37.45], [1.52, 4.43, 36.8], [0.47, 2.56, 35.15], [1.54, 4.44, 32.37], [-0.9, 4.34, 33.18]], "largest_force_eV_per_A": 0.067}, "notes_on_the_results": {"warnings": ["The slab of SiC carries a field, by which its levels are put 0.41 eV higher at the interface than in its middle. The values are less sure for that.", "Alone, the slab of SiC has states deep in its gap, as a face that isn't fully reconstructed does. Its bare levels, the dipole and the work may therefore be far from a real surface's, and so may the line-up where the crystals hardly bond.", "The joined cell has rearranged, moving an atom of Zr in ZrO₂ by 2.1 Å, and another search could end elsewhere.", "The crystals have begun to react or mix, and the values include that. These atoms have lost at least half of their shortest bonds to their own crystal, and are bonded to the other: 1 Zr of ZrO₂ (from O to C)."]}, "run_times": ["structure search with the learned potential PET-MAD and D3 (143 atoms): 547 s on 16 vCPUs (AMD EPYC).", "r²SCAN+rVV10 potentials and edges of a bulk crystal in our DFT code, 2 runs (3 to 8 atoms): 3 to 9 s each on 16 vCPUs (AMD EPYC).", "HSE06 band edges of a bulk crystal in our DFT code, 2 runs (3 to 8 atoms): 6 to 7 s each on 16 vCPUs (AMD EPYC, Intel Xeon).", "r²SCAN+rVV10 relaxation of a slab in our DFT code, 7 runs (63 to 143 atoms): 92 to 1,709 s each on 16 vCPUs (Intel Xeon).", "r²SCAN+rVV10 single point of a slab in our DFT code, 7 runs (63 to 143 atoms): 34 to 164 s each on 16 vCPUs (Intel Xeon)."]}